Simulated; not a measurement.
{"series": "Pairs of Ga on a site of Si with a defect on a site of C in 4H-SiC, at the charge +2", "what_changes": "the partner", "about": "These values are gathered from the members' own records, and the series may have further members that aren't given here. A pair of members is compared in the methods that have both. The methods disagree on it if two put it in opposite orders, each by more than any stated margin, and it's otherwise too close to tell if one is within that margin. Signs are counted likewise. A percentage is null where the mean size is within the margin. Agreement between methods doesn't show that they're right.", "quantities": [{"quantity": "the relaxation volume with the Fermi level tied to the conduction band's edge, in Å³", "methods_and_checks": ["Plane-wave PAW DFT, from supercells' stresses, with each method on its own lattice. Against measurements, and as a share of their mean size, HSE06 missed the volumes of 12 dopants in Si, Ge, GaAs and diamond by 20% on average, the pressure shifts of 16 levels in Si, Ge, GaAs and InP by 19%, and the traceless dipoles of 6 defects in Si and diamond by 26%, with every clear sign right. Most of those levels' shifts are largely the band's own. No other host was checked, and so no oxide or nitride."], "members": [{"member": "Cl on a site of C", "HSE06": 14.2, "DD-r²SCAN": 14.3, "r²SCAN": 14.4}, {"member": "F on a site of C", "HSE06": 8.0, "DD-r²SCAN": 7.9, "r²SCAN": 8.1}], "agreement": {"margin": 0.7, "all methods": {"on_each_member's_sign": {"agree": 2, "disagree": 0}, "on_each_pair's_order": {"agree": 1, "disagree": 0}}, "DD-r²SCAN against HSE06": {"on_each_member's_sign": {"agree": 2, "disagree": 0}, "on_each_pair's_order": {"agree": 1, "disagree": 0}, "mean_difference": 0.0, "mean_absolute_difference_as_percent_of_the_mean_size": 0.9, "mean_absolute_difference_in_changes_between_members_as_percent_of_their_mean_size": 3.2}, "r²SCAN against HSE06": {"on_each_member's_sign": {"agree": 2, "disagree": 0}, "on_each_pair's_order": {"agree": 1, "disagree": 0}, "mean_difference": 0.15, "mean_absolute_difference_as_percent_of_the_mean_size": 1.4, "mean_absolute_difference_in_changes_between_members_as_percent_of_their_mean_size": 1.6}}}]}